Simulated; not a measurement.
{"material": "Cmcm TaB(010) on Cmc2₁ ZrGeTe₄(010)", "family": "metals on semiconductors and insulators", "design": {"substrate": "ZrGeTe4", "film": "TaB", "fit": 1}, "method": "One abrupt interface between two stoichiometric slabs in vacuum, at 0 K, with the film strained to the substrate. Indices are on the axes of each space group's standard setting. Each crystal was relaxed beforehand in r²SCAN+rVV10 in VASP. The learned potential PET-MAD ranked its faces and endings, and with D3 chose the arrangement, and but for magnetic metals and some other magnets set the film's thinning and inner displacements and each slab's far face, which DFT holds as they are. r²SCAN+rVV10 in our DFT code (PAW, 480 eV, dipole correction) relaxed up to 6 Å on each side of the interface, and the same atoms of each slab alone, for up to three pairs of endings. The values are those of the pair with the highest work of separation less the cost of its two cuts, which is the potential's less what the bare slabs gain in DFT. Band edges are those of the unstrained bulk crystals in HSE06, plus any spin–orbit shift from r²SCAN in VASP, lined up by the atoms' potentials in each slab's middle, and followed to the interface along any field there.", "check_against_measurements": {"summary": "The barriers were compared with published measurements on 249 pairs, whatever face was measured and with a pair's two barriers related by its measured gap, and were 0.45 eV off for electrons and 0.53 for holes (root mean square), with the largest misses on wide gaps. Their differences between two substrates under one metal beat predicting none, though for electrons only narrowly without the gaps of over 5 eV, but those between two metals on one substrate didn't: they were 0.44 eV off against 0.38, though 70% of those measured at 0.2 eV or more had the right sign. The works were compared with those of 62 pairs, mostly from liquid drops on ceramics or glass and then raised by 28% (the median by which the solid metals' calculated surface energies exceed their liquids' measured surface tensions), and were 0.76 J/m² too high on average, most of all on nitrides, SiC and diamond, and their differences were worse than predicting none (1.04 against 0.54 J/m²). The dipole is unchecked. Where two metals' barriers were calculated to differ by 0.65 eV or more, the measured difference was typically a third of that, so a ranking of metals is the calculation's, and may not hold in real contacts. The 25 electron barriers that were calculated at 0.6 eV or less, with 1.5 eV or more for holes, were 0.5 eV too low on average. About a fifth of the library was added after this comparison: most of its magnets, ordered alloys and semimetals, every crystal of over 24 atoms, and those with Pr, Nd or a noble gas. Eleven electron barriers with those metals, seven of them Cr's, were then 0.77 eV off, or 0.43 without Cr on BN, which was 2.2 eV too low. Three more were stopped unfinished.", "properties": {"electron barrier": {"bar": "missed, with an error in a change of substrate of 0.63 eV, against a bar of 0.40 and 1.31 for predicting no change", "least_change_taken_as_resolved": "0.65 eV"}, "hole barrier": {"bar": "missed, with an error in a change of substrate of 0.80 eV, against a bar of 0.40 and 1.71 for predicting no change", "least_change_taken_as_resolved": "0.8 eV"}}, "failed": {"a barrier's change between two metals on one substrate": "an error of 0.44 eV, against a bar of 0.40 and 0.38 for predicting no change", "work of separation": "an error in a change of 1.04 J/m², against a bar of 0.45 and 0.54 for predicting no change"}}, "known_limit": "Against measurements of liquid metals on crystals with a gap, this method's works of separation did worse than predicting no change. They are those of ideal, clean faces, and can be many times the measured ones, above all on diamond, SiC and nitrides. Our DFT code often warns that a k-mesh, which is shifted off Γ, lacks the crystal's symmetry. For 107 bulk crystals with that warning, the HSE06 gaps were within 0.1 eV of VASP's. Its effect on the slabs is untested.", "warnings": ["Spin–orbit coupling may close or invert ZrGeTe₄'s gap, which these edges don't allow for, so they may be out by a few tenths of an eV.", "Nothing tests how far the two crystals would react in time, or whether this interface could be grown. Other faces, endings or oxygen contents can give very different values."], "caution": "Some of these results are doubtful; see the notes after them.", "substrate": {"formula": "ZrGeTe4", "space_group": "Cmc2_1", "lattice_lengths_A": [3.995, 16.255, 11.091], "face": "(010)", "cells_in_the_ending": 1, "outer_planes_before_relaxing": "Te, Te at 1.3 Å, Te at 1.7 Å, Zr at 2.2 Å", "on_the_relaxed_bare_face": "each element's outermost atom lies at a depth of 0.0 Å for Te, 2.2 Å for Zr and 3.4 Å for Ge", "hse06_gap_eV": 0.64, "r2scan_rvv10_gap_without_spin_orbit_coupling_eV": 0.45, "spin_orbit_coupling_included": true, "bare_ionisation_energy_eV": 4.76, "bare_electron_affinity_eV": 4.12}, "film": {"formula": "TaB", "space_group": "Cmcm", "lattice_lengths_A": [3.273, 8.664, 3.15], "face": "(010)", "cells_in_the_ending": 1, "outer_planes_before_relaxing": "Ta, B at 0.7 Å, B at 1.8 Å, Ta at 2.5 Å", "on_the_relaxed_bare_face": "each element's outermost atom lies at a depth of 0.0 Å for Ta and 0.6 Å for B", "note": "The lattice lengths are the unstrained crystal's, and the bare levels the strained film's.", "bare_work_function_eV": 3.88}, "fit": "12 cells of TaB(010) on 3 of ZrGeTe₄(010), with [20-3] along [10-1], in 132.9 Å² and 252 atoms; the film is strained by +4.8% and +2.5% in the plane and −1.4% along its normal", "values": {"electron_barrier_eV": 0.24, "hole_barrier_eV": 0.4, "work_of_separation_J_per_m2": 2.44, "shortest_distance_across_A": 2.55, "interface_dipole_eV": -0.48}, "standard_errors": {}, "definitions": {"electron_barrier_eV": "The substrate's conduction edge less the Fermi level.", "hole_barrier_eV": "The Fermi level less the substrate's valence edge.", "work_of_separation_J_per_m2": "The energy to part the interface into two relaxed slabs, with the film still strained.", "shortest_distance_across_A": "The shortest distance between an atom of the substrate and one of the film.", "interface_dipole_eV": "How far joining raises the film's levels against the substrate's, from where a common vacuum level puts them."}, "search": ["the learned potential PET-MAD, with D3's dispersion, relaxed 32 placings of 2 pairs of endings, and has a work of separation of 2.25 J/m² for this one", "ZrGeTe₄ ends, before relaxing and in one cell of its face, in Te, Te at 1.3 Å, Te at 1.7 Å, Zr at 2.2 Å", "TaB ends, before relaxing and in one cell of its face, in Ta, B at 0.7 Å, B at 1.8 Å, Ta at 2.5 Å"], "other_endings": ["in the same DFT with TaB ending in B, Ta at 0.7 Å, Ta at 2.5 Å, which ranks 1.69 J/m² behind: electron barrier 0.66 eV, hole barrier −0.02 eV, dipole +0.23 eV and work of separation 0.53 J/m², with a bare work function of 5.00 eV for TaB and B–Te nearest across (its joined cell's furthest atom, of Te, moved 1.18 Å; less sure, for charge in r²SCAN's own bands and a negative barrier)"], "bonding": "shortest distance across 2.55 Å (B–Te, the film's atom first); contacts within 1.17 times their covalent radii and 0.7 Å of both atoms' shortest: B–Te 0.8 per nm² at 2.55 Å, Ta–Te 19.6 per nm² at 2.68–3.40 Å, Ta–Zr 0.8 per nm² at 3.70 Å", "structure": {"cell_A": [[3.995, 11.091, 0.0], [-11.985, 0.0, 0.0], [0.0, 0.0, 50.4]], "symbols": "Te Te Te Zr Te Ge Ge Te Zr Te Te Te Te Te Te Zr Te Ge Ge Te Zr Te Te Te Te Te Te Zr Te Ge Ge Te Zr Te Te Te Te Te Te Zr Te Ge Ge Te Zr Te Te Te Te Te Te Zr Te Ge Ge Te Zr Te Te Te Te Te Te Zr Te Ge Ge Te Zr Te Te Te Te Te Te Zr Te Ge Ge Te Zr Te Te Te Te Te Te Zr Te Ge Ge Te Zr Te Te Te Te Te Te Zr Te Ge Ge Te Zr Te Te Te Ta B B Ta Ta B B Ta Ta B B Ta Ta B B Ta Ta B B Ta Ta B B Ta Ta B B Ta Ta B B Ta Ta B B Ta Ta B B Ta Ta B B Ta Ta B B Ta Ta B B Ta Ta B B Ta Ta B B Ta Ta B B Ta Ta B B Ta Ta B B Ta Ta B B Ta Ta B B Ta Ta B B Ta Ta B B Ta Ta B B Ta Ta B B Ta Ta B B Ta Ta B B Ta Ta B B Ta Ta B B Ta Ta B B Ta Ta B B Ta Ta B B Ta Ta B B Ta Ta B B Ta Ta B B Ta Ta B B Ta Ta B B Ta", "substrate_atoms": 108, "positions_from_the_learned_potential_A": [[-3.99, 10.73, 7.23], [-3.99, 2.08, 8.47], [-6.0, 8.04, 8.82], [-5.99, 0.02, 9.35], [-5.99, 4.7, 10.47], [-4.0, 7.69, 10.58], [-5.99, 2.13, 11.27], [-3.99, 10.26, 11.39], [-4.0, 5.55, 12.49], [-4.0, 2.52, 13.01], [-5.99, 7.61, 13.34], [-5.99, 5.22, 14.68], [-5.99, 10.76, 15.27], [-5.99, 2.07, 16.6], [-7.99, 8.07, 16.93], [-4.0, 0.01, 17.45], [-7.99, 4.7, 18.59], [-5.99, 7.66, 18.69], [-7.99, 2.12, 19.39], [-5.99, 10.24, 19.49], [-5.99, 5.55, 20.62], [-5.99, 2.52, 21.14], [-4.0, 7.61, 21.47], [-4.0, 5.22, 22.8], [-4.0, 10.76, 23.4], [-4.0, 2.07, 24.73], [-5.99, 8.07, 25.06], [-5.99, 0.01, 25.53], [-5.91, 4.77, 26.43], [-3.99, 7.69, 26.83], [-5.34, 2.29, 27.39], [-3.97, 10.3, 27.52], [-3.88, 5.38, 28.56], [-5.31, 0.25, 30.18], [-6.09, 7.21, 29.74], [-5.92, 3.66, 29.65], [0.01, 10.73, 7.23], [0.0, 2.08, 8.47], [-2.0, 8.04, 8.82], [-2.0, 0.02, 9.35], [-2.0, 4.7, 10.47], [-0.0, 7.69, 10.58], [-2.0, 2.13, 11.27], [0.0, 10.26, 11.39], [-0.0, 5.55, 12.49], [-0.0, 2.52, 13.01], [-2.0, 7.61, 13.34], [-2.0, 5.22, 14.68], [-2.0, 10.76, 15.27], [-2.0, 2.07, 16.6], [-4.0, 8.07, 16.93], [-0.0, 0.01, 17.45], [-4.0, 4.7, 18.59], [-2.0, 7.66, 18.69], [-4.0, 2.12, 19.39], [-2.0, 10.24, 19.49], [-2.0, 5.55, 20.62], [-2.0, 2.52, 21.14], [-0.0, 7.61, 21.47], [-0.0, 5.22, 22.8], [-0.0, 10.76, 23.4], [-0.0, 2.07, 24.73], [-2.0, 8.07, 25.06], [-1.98, 0.01, 25.55], [-1.92, 4.71, 26.48], [0.02, 7.51, 26.81], [-2.77, 2.3, 27.44], [0.03, 10.12, 27.57], [0.17, 5.13, 28.56], [2.66, 11.08, 30.63], [-1.94, 7.1, 29.98], [-1.88, 3.52, 29.86], [-7.98, 10.73, 7.23], [-7.99, 2.08, 8.47], [1.99, 8.04, 8.82], [-9.99, 0.02, 9.35], [-9.99, 4.7, 10.47], [-7.99, 7.69, 10.58], [-9.99, 2.13, 11.27], [-7.99, 10.26, 11.39], [-7.99, 5.55, 12.49], [-7.99, 2.52, 13.01], [2.0, 7.61, 13.34], [-9.99, 5.22, 14.68], [2.0, 10.76, 15.27], [-9.99, 2.07, 16.6], [0.0, 8.07, 16.93], [-7.99, 0.01, 17.45], [0.0, 4.7, 18.59], [2.0, 7.66, 18.69], [0.0, 2.12, 19.39], [2.0, 10.24, 19.49], [2.0, 5.55, 20.62], [-9.99, 2.52, 21.14], [-7.99, 7.61, 21.47], [-7.99, 5.22, 22.8], [-7.99, 10.76, 23.4], [-7.99, 2.07, 24.73], [2.0, 8.07, 25.06], [-9.99, 0.06, 25.57], [-9.87, 4.72, 26.44], [-8.0, 7.68, 26.83], [-10.83, 2.44, 27.53], [-7.97, 10.26, 27.57], [-7.93, 5.34, 28.53], [-4.82, 10.37, 30.68], [2.05, 6.76, 30.35], [-9.43, 3.08, 29.83], [-2.38, 1.49, 43.17], [-4.71, 1.95, 42.54], [-3.38, 2.88, 41.49], [-5.71, 3.34, 40.78], [-3.38, 2.88, 38.97], [-5.71, 3.34, 38.28], [-2.38, 1.49, 37.22], [-4.72, 1.96, 36.53], [-2.39, 1.51, 34.73], [-4.72, 1.94, 34.02], [-3.4, 2.87, 32.98], [-5.72, 3.31, 32.34], [0.94, 7.96, 43.17], [-1.38, 8.42, 42.54], [-0.05, 9.35, 41.49], [-2.38, 9.81, 40.78], [-0.05, 9.35, 38.97], [-2.38, 9.81, 38.28], [0.95, 7.96, 37.22], [-1.39, 8.42, 36.53], [0.94, 7.95, 34.74], [-1.37, 8.39, 33.99], [-0.04, 9.3, 32.99], [-2.37, 9.77, 32.25], [-1.05, 10.73, 43.17], [-7.38, 0.1, 42.54], [-6.04, 1.03, 41.49], [-8.37, 1.49, 40.78], [-6.04, 1.03, 38.97], [-8.38, 1.49, 38.28], [-1.05, 10.74, 37.22], [-7.38, 0.11, 36.53], [-1.06, 10.72, 34.7], [-7.38, 0.11, 33.97], [-6.09, 1.04, 33.03], [-8.41, 1.6, 32.27], [-7.05, 2.42, 43.17], [-9.37, 2.88, 42.54], [-8.04, 3.8, 41.49], [-10.37, 4.26, 40.78], [-8.04, 3.81, 38.97], [-10.37, 4.27, 38.28], [-7.04, 2.42, 37.22], [-9.37, 2.89, 36.53], [-7.06, 2.43, 34.72], [-9.39, 2.92, 34.0], [-8.02, 3.86, 32.98], [-10.35, 4.32, 32.23], [0.28, 3.34, 43.17], [-2.05, 3.8, 42.54], [-0.72, 4.73, 41.49], [-3.05, 5.19, 40.78], [-0.72, 4.73, 38.97], [-3.05, 5.19, 38.28], [0.28, 3.34, 37.22], [-2.05, 3.81, 36.53], [0.28, 3.35, 34.7], [-2.06, 3.81, 33.99], [-0.69, 4.73, 32.99], [-2.96, 5.18, 32.17], [-1.72, 6.11, 43.17], [-4.05, 6.57, 42.54], [-2.72, 7.5, 41.49], [-5.05, 7.96, 40.78], [-2.71, 7.5, 38.97], [-5.05, 7.96, 38.28], [-1.72, 6.11, 37.22], [-4.05, 6.58, 36.52], [-1.71, 6.11, 34.7], [-4.04, 6.56, 33.97], [-2.73, 7.48, 33.01], [-5.1, 7.94, 32.28], [-3.72, 8.89, 43.17], [-6.05, 9.35, 42.54], [-4.71, 10.27, 41.49], [-7.04, 10.73, 40.78], [-4.71, 10.27, 38.97], [-7.04, 10.74, 38.28], [-3.71, 8.89, 37.22], [-6.04, 9.35, 36.53], [-3.71, 8.88, 34.71], [-6.04, 9.34, 34.02], [-4.72, 10.28, 33.09], [-7.07, 10.74, 32.36], [-9.71, 0.57, 43.17], [-0.05, 1.03, 42.54], [-10.71, 1.95, 41.49], [-1.05, 2.41, 40.78], [-10.7, 1.96, 38.97], [-1.05, 2.42, 38.28], [-9.71, 0.57, 37.22], [-0.05, 1.03, 36.53], [-9.71, 0.59, 34.71], [-0.06, 1.04, 34.03], [-10.73, 1.97, 32.98], [-1.09, 2.4, 32.3], [-4.38, 4.26, 43.17], [-6.71, 4.73, 42.54], [-5.38, 5.65, 41.49], [-7.71, 6.11, 40.78], [-5.38, 5.65, 38.97], [-7.71, 6.12, 38.28], [-4.38, 4.27, 37.22], [-6.7, 4.73, 36.53], [-4.37, 4.27, 34.7], [-6.71, 4.75, 33.99], [-5.36, 5.62, 32.97], [-7.67, 6.16, 32.19], [-6.38, 7.04, 43.17], [-8.71, 7.5, 42.54], [-7.38, 8.42, 41.49], [2.28, 8.88, 40.78], [-7.38, 8.43, 38.97], [2.28, 8.89, 38.28], [-6.38, 7.04, 37.22], [-8.7, 7.5, 36.54], [-6.37, 7.03, 34.71], [-8.69, 7.48, 34.02], [-7.39, 8.43, 32.99], [2.26, 8.85, 32.33], [-8.38, 9.81, 43.17], [1.28, 10.27, 42.54], [-1.38, 0.1, 41.49], [-3.71, 0.57, 40.78], [-1.38, 0.11, 38.97], [-3.71, 0.57, 38.28], [-8.38, 9.81, 37.22], [1.28, 10.27, 36.54], [-8.37, 9.79, 34.73], [1.28, 10.25, 34.04], [-1.4, 0.1, 33.13], [-3.69, 0.53, 32.32], [-9.04, 5.19, 43.17], [0.61, 5.65, 42.54], [1.95, 6.57, 41.49], [-0.38, 7.04, 40.78], [1.95, 6.58, 38.97], [-0.38, 7.04, 38.28], [-9.04, 5.19, 37.22], [0.61, 5.65, 36.54], [-9.03, 5.19, 34.72], [0.62, 5.65, 34.03], [1.96, 6.56, 33.11], [-0.33, 6.99, 32.26]], "relaxed_positions_A": [[-3.99, 10.73, 7.23], [-3.99, 2.08, 8.47], [-6.0, 8.04, 8.82], [-5.99, 0.02, 9.35], [-5.99, 4.7, 10.47], [-4.0, 7.69, 10.58], [-5.99, 2.13, 11.27], [-3.99, 10.26, 11.39], [-4.0, 5.55, 12.49], [-4.0, 2.52, 13.01], [-5.99, 7.61, 13.34], [-5.99, 5.22, 14.68], [-5.99, 10.76, 15.27], [-5.99, 2.07, 16.6], [-7.99, 8.07, 16.93], [-4.0, 0.01, 17.45], [-7.99, 4.7, 18.59], [-5.99, 7.66, 18.69], [-7.99, 2.12, 19.39], [-5.99, 10.24, 19.49], [-5.99, 5.55, 20.62], [-5.99, 2.52, 21.14], [-4.0, 7.61, 21.47], [-4.0, 5.22, 22.8], [-4.0, 10.76, 23.4], [-4.0, 2.07, 24.73], [-5.99, 8.07, 25.06], [-5.96, 0.03, 25.55], [-5.86, 4.78, 26.49], [-3.99, 7.77, 26.83], [-5.32, 2.3, 27.51], [-3.95, 10.37, 27.5], [-3.81, 5.51, 28.6], [-5.82, 0.74, 30.49], [-6.16, 7.24, 29.76], [-5.77, 3.88, 29.75], [0.01, 10.73, 7.23], [0.0, 2.08, 8.47], [-2.0, 8.04, 8.82], [-2.0, 0.02, 9.35], [-2.0, 4.7, 10.47], [-0.0, 7.69, 10.58], [-2.0, 2.13, 11.27], [0.0, 10.26, 11.39], [0.0, 5.55, 12.49], [0.0, 2.52, 13.01], [-2.0, 7.61, 13.34], [-2.0, 5.22, 14.68], [-2.0, 10.76, 15.27], [-2.0, 2.07, 16.6], [-4.0, 8.07, 16.93], [0.0, 0.01, 17.45], [-4.0, 4.7, 18.59], [-2.0, 7.66, 18.69], [-4.0, 2.12, 19.39], [-2.0, 10.24, 19.49], [-2.0, 5.55, 20.62], [-2.0, 2.52, 21.14], [0.0, 7.61, 21.47], [0.0, 5.22, 22.8], [0.0, 10.76, 23.4], [0.0, 2.07, 24.73], [-2.0, 8.07, 25.06], [-1.98, -0.01, 25.58], [-1.9, 4.71, 26.54], [0.03, 7.59, 26.85], [-2.7, 2.31, 27.54], [0.02, 10.21, 27.61], [0.22, 5.14, 28.6], [2.52, 11.07, 30.56], [-1.91, 7.24, 30.02], [-1.85, 3.56, 29.93], [-7.98, 10.73, 7.23], [-7.99, 2.08, 8.47], [1.99, 8.04, 8.82], [-9.99, 0.02, 9.35], [-9.99, 4.7, 10.47], [-7.99, 7.69, 10.58], [-9.99, 2.13, 11.27], [-7.99, 10.26, 11.39], [-7.99, 5.55, 12.49], [-7.99, 2.52, 13.01], [2.0, 7.61, 13.34], [-9.99, 5.22, 14.68], [2.0, 10.76, 15.27], [-9.99, 2.07, 16.6], [0.0, 8.07, 16.93], [-7.99, 0.01, 17.45], [0.0, 4.7, 18.59], [2.0, 7.66, 18.69], [0.0, 2.12, 19.39], [2.0, 10.24, 19.49], [2.0, 5.55, 20.62], [-9.99, 2.52, 21.14], [-7.99, 7.61, 21.47], [-7.99, 5.22, 22.8], [-7.99, 10.76, 23.4], [-7.99, 2.07, 24.73], [2.0, 8.07, 25.06], [-10.01, 0.07, 25.58], [-9.84, 4.7, 26.49], [-8.0, 7.66, 26.83], [-10.86, 2.45, 27.62], [-7.96, 10.24, 27.57], [-7.92, 5.28, 28.59], [-5.0, 10.24, 30.65], [2.03, 6.76, 30.37], [-9.37, 3.01, 29.86], [-2.43, 1.41, 43.23], [-4.76, 1.87, 42.59], [-3.43, 2.8, 41.55], [-5.76, 3.26, 40.84], [-3.43, 2.8, 39.02], [-5.76, 3.26, 38.34], [-2.43, 1.41, 37.27], [-4.76, 1.87, 36.58], [-2.44, 1.44, 34.78], [-4.76, 1.84, 34.08], [-3.44, 2.78, 33.03], [-5.76, 3.14, 32.32], [0.9, 7.88, 43.23], [-1.43, 8.34, 42.59], [-0.1, 9.27, 41.55], [-2.43, 9.73, 40.84], [-0.1, 9.27, 39.02], [-2.43, 9.73, 38.34], [0.9, 7.88, 37.27], [-1.43, 8.34, 36.58], [0.89, 7.9, 34.77], [-1.43, 8.32, 34.0], [-0.1, 9.25, 33.04], [-2.5, 9.71, 32.28], [-1.1, 10.65, 43.23], [-7.42, 0.02, 42.59], [-6.09, 0.95, 41.55], [-8.42, 1.41, 40.84], [-6.09, 0.95, 39.02], [-8.42, 1.41, 38.34], [-1.1, 10.65, 37.27], [-7.42, 0.02, 36.59], [-1.1, 10.61, 34.77], [-7.43, 0.02, 34.09], [-6.12, 0.92, 33.2], [-8.36, 1.42, 32.26], [-7.09, 2.33, 43.23], [-9.42, 2.8, 42.59], [-8.09, 3.72, 41.55], [-10.42, 4.18, 40.84], [-8.09, 3.72, 39.02], [-10.42, 4.19, 38.34], [-7.09, 2.34, 37.27], [-9.42, 2.8, 36.57], [-7.13, 2.36, 34.76], [-9.43, 2.83, 33.96], [-8.06, 3.75, 33.0], [-10.39, 4.33, 32.21], [0.23, 3.26, 43.23], [-2.09, 3.72, 42.59], [-0.76, 4.64, 41.55], [-3.09, 5.11, 40.84], [-0.76, 4.65, 39.02], [-3.09, 5.11, 38.34], [0.24, 3.26, 37.27], [-2.09, 3.73, 36.56], [0.23, 3.28, 34.73], [-2.1, 3.74, 33.97], [-0.71, 4.68, 33.02], [-3.05, 5.18, 32.2], [-1.76, 6.03, 43.23], [-4.09, 6.49, 42.59], [-2.76, 7.42, 41.55], [-5.09, 7.88, 40.84], [-2.76, 7.42, 39.02], [-5.09, 7.88, 38.34], [-1.76, 6.03, 37.27], [-4.09, 6.49, 36.57], [-1.76, 6.03, 34.73], [-4.11, 6.49, 34.04], [-2.81, 7.42, 33.06], [-5.13, 7.85, 32.31], [-3.76, 8.8, 43.23], [-6.09, 9.27, 42.59], [-4.76, 10.19, 41.55], [-7.09, 10.65, 40.84], [-4.76, 10.19, 39.02], [-7.09, 10.66, 38.34], [-3.76, 8.81, 37.27], [-6.09, 9.27, 36.58], [-3.76, 8.81, 34.78], [-6.1, 9.28, 34.04], [-4.76, 10.21, 33.18], [-7.17, 10.7, 32.35], [-9.75, 0.49, 43.23], [-0.1, 0.95, 42.59], [-10.75, 1.87, 41.55], [-1.09, 2.33, 40.84], [-10.75, 1.88, 39.02], [-1.1, 2.34, 38.34], [-9.75, 0.49, 37.27], [-0.09, 0.96, 36.58], [-9.75, 0.51, 34.76], [-0.11, 0.95, 34.11], [-10.77, 1.88, 33.01], [-1.08, 2.29, 32.31], [-4.43, 4.18, 43.23], [-6.76, 4.64, 42.59], [-5.42, 5.57, 41.55], [-7.75, 6.03, 40.84], [-5.42, 5.57, 39.02], [-7.75, 6.03, 38.34], [-4.43, 4.18, 37.27], [-6.75, 4.65, 36.57], [-4.42, 4.18, 34.73], [-6.75, 4.65, 33.97], [-5.4, 5.55, 33.0], [-7.72, 6.09, 32.18], [-6.42, 6.96, 43.23], [-8.75, 7.42, 42.59], [-7.42, 8.34, 41.55], [2.23, 8.8, 40.84], [-7.42, 8.35, 39.02], [2.23, 8.81, 38.34], [-6.42, 6.96, 37.27], [-8.74, 7.42, 36.58], [-6.43, 6.96, 34.74], [-8.74, 7.42, 34.03], [-7.45, 8.38, 33.06], [2.21, 8.82, 32.33], [-8.42, 9.73, 43.23], [1.23, 10.19, 42.59], [-1.43, 0.02, 41.55], [-3.76, 0.48, 40.84], [-1.43, 0.03, 39.02], [-3.76, 0.49, 38.34], [-8.42, 9.73, 37.27], [1.23, 10.19, 36.59], [-8.4, 9.72, 34.79], [1.24, 10.19, 34.09], [-1.44, 0.03, 33.21], [-3.75, 0.45, 32.34], [-9.09, 5.11, 43.23], [0.57, 5.57, 42.59], [1.9, 6.49, 41.55], [-0.43, 6.95, 40.84], [1.9, 6.5, 39.02], [-0.43, 6.96, 38.34], [-9.09, 5.11, 37.27], [0.57, 5.57, 36.58], [-9.06, 5.1, 34.75], [0.58, 5.58, 34.08], [1.92, 6.5, 33.17], [-0.31, 6.9, 32.25]], "largest_force_eV_per_A": 0.062}, "notes_on_the_results": {"warnings": ["The joined cell has rearranged, moving an atom of Te in ZrGeTe₄ by 3.8 Å, and another search could end elsewhere.", "The crystals have begun to react or mix, and the values include that. These atoms have lost at least half of their shortest bonds to their own crystal, and are bonded to the other: 2 Te of ZrGeTe₄ (from Ge to Ta) and 1 Te of ZrGeTe₄ (from Ge to B)."]}, "run_times": ["structure search with the learned potential PET-MAD and D3 (252 atoms): 392 s on 16 vCPUs (AMD EPYC).", "r²SCAN+rVV10 potentials and edges of a bulk crystal in our DFT code (12 atoms): 12 s on 16 vCPUs (AMD EPYC).", "HSE06 band edges of a bulk crystal in our DFT code (12 atoms): 29 s on 16 vCPUs (AMD EPYC).", "r²SCAN+rVV10 relaxation of a slab in our DFT code, 4 runs (108 to 252 atoms): 143 to 1,848 s each on 16 vCPUs (AMD EPYC, Intel Xeon).", "r²SCAN+rVV10 single point of a slab in our DFT code, 2 runs (252 atoms): 827 to 1,025 s each on 60 vCPUs (AMD EPYC).", "r²SCAN+rVV10 single point of a slab in our DFT code, 3 runs (108 to 144 atoms): 165 to 313 s each on 16 vCPUs (AMD EPYC, Intel Xeon).", "r²SCAN+rVV10 relaxation of a slab in our DFT code (144 atoms): 404 s on 16 vCPUs (AMD EPYC)."]}